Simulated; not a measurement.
{"formula": "BaGa2(P2O7)2", "space_group": "P-1", "property": "elastic stiffness", "method": {"name": "r²SCAN, from the stresses under strains of about 1% with the atoms relaxed, at 0 K", "program": "dft", "known_error": "In our tests of r²SCAN on semiconductors and insulators without moments, the bulk modulus was typically 6% from the measured one (167 crystals), and the shear modulus 4%, mostly too high (57)."}, "notes": ["The constants are the independent ones, in Voigt's notation, with x along a and y in the plane of a and b.", "The first three moduli are a polycrystal's, as Hill's means of Reuss's and Voigt's bounds, and they give the sound speeds and the Debye temperature. The hydrostatic bulk modulus is a single crystal's, in the limit of zero pressure. The minimum conductivity is Cahill's estimate of what vibrations alone would carry in the same solid fully disordered, at high temperature, and isn't the crystal's.", "An elastically stable crystal can still have unstable vibrations.", "The remaining notes are on the crystal's structure and ground state.", "The gap in r²SCAN is typically 20 to 30% too narrow, by our tests."], "structure": {"cell": {"a": 6.104, "b": 6.173, "c": 7.823, "alpha": 96.6, "beta": 101.47, "gamma": 105.29}, "sites": [["Ba", "1a", 0, 0, 0], ["Ga", "2i", 0.3752, 0.6915, 0.2285], ["P", "2i", 0.1827, 0.4641, 0.8071], ["P", "2i", 0.4813, 0.2451, 0.3361], ["O", "2i", 0.0678, 0.6828, 0.2672], ["O", "2i", 0.2157, 0.6416, 0.9695], ["O", "2i", 0.2574, 0.6038, 0.6573], ["O", "2i", 0.3134, 0.3637, 0.2401], ["O", "2i", 0.3338, 0.3047, 0.841], ["O", "2i", 0.4316, 0.0159, 0.2172], ["O", "2i", 0.4672, 0.232, 0.5233]], "relaxed_in": "r²SCAN", "starting_structure": "a guess, made by putting other elements into another crystal's structure, and relaxing or resizing it with learned potentials"}, "values": {"bulk_modulus_GPa": 65.5, "shear_modulus_GPa": 50.6, "young_modulus_GPa": 121, "poisson_ratio": 0.19, "elastically_stable": true, "elastic_constants_GPa": {"C11": 151, "C12": 48.2, "C13": 25.1, "C22": 164, "C23": 22.8, "C33": 107, "C44": 50.8, "C55": 42.5, "C66": 56.3, "C14": -2.6, "C15": 9.3, "C16": -1.0, "C24": 4.8, "C25": 1.0, "C26": -15.8, "C34": 2.3, "C35": 0.1, "C36": -8.6, "C45": -0.2, "C46": -1.0, "C56": -2.3}, "density_g_per_cm3": 3.78, "hydrostatic_bulk_modulus_GPa": 62.9, "bulk_modulus_bounds_GPa": [62.9, 68.2], "shear_modulus_bounds_GPa": [49.5, 51.6], "universal_anisotropy_index": 0.3, "bulk_over_shear_modulus": 1.3, "young_moduli_along_x_y_z_GPa": [131, 142, 100], "linear_compressibilities_along_x_y_z_per_TPa": [4.11, 4.05, 7.74], "longitudinal_sound_speed_km_per_s": 5.93, "transverse_sound_speed_km_per_s": 3.66, "mean_sound_speed_km_per_s": 4.03, "debye_temperature_K": 510, "minimum_lattice_thermal_conductivity_W_per_m_K": 1.3}, "ground_state": {"method": "r²SCAN", "program": "dft", "energy_above_hull_meV_per_atom": 0, "magnetic_order": "none"}, "run_times": {"this_property": ["r²SCAN relaxation in a fixed cell for the elastic constants, 13 runs (21 atoms, 72 k-points): from 13 s (2 steps) to 47 s (5 steps) on 16 vCPUs, summing to 5.8 min."]}}